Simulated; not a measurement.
{"subject": "Diffusion of Cl along the (11-21)[1-100] symmetric tilt boundary of Ru (hcp)", "series": ["Solutes and the host's own atoms diffusing along the (11-21)[1-100] symmetric tilt boundary of Ru (hcp), in which the moving element changes", "Diffusion of Cl along grain boundaries of Ru (hcp), in which the boundary changes", "Diffusion of Cl along the (11-21)[1-100] symmetric tilt boundary of metals, in which the host changes"], "method": "Plane-wave PAW r²SCAN, at a cutoff of 450 eV, with no spin–orbit coupling, zero-point energy, tunnelling or entropy. The periodic cell has 160 sites and one defect, 9.4 Å from its images. Its size is fixed, as are the atoms at its second boundary, 12.9 Å away. The perfect crystal's cell has 96 sites, and meshes that are about as dense. A learned potential proposed the defect's forms and the hops between them, some of several atoms at once, within about 4.5 Å of the boundary. An optimiser of ours then relaxed on r²SCAN's forces the forms that might be lowest, and the forms and saddles of the lowest routes, aiming at 0.03 eV/Å, on 5 k-points and with a Gaussian smearing of 0.25 eV. Those runs had no spin. Hops in which atoms pass from site to site in a ring round the cell were left out. Each relaxed hop was traced from end to end, in steps that move no atom by more than about 1 Å, so a short one may have no points but its ends and its top. No frequencies were calculated. Each energy is a single point on 29 k-points, with a search for lower electronic states, extrapolated from a smearing of 0.15 eV. There the program solves a few k-points and interpolates to the rest, and the search's trials take a coarser mesh. The other methods are such single points on r²SCAN's deciding structures, on 29 k-points, scaled to their own volume of Ru: PBEsol (390 eV, lengths × 0.9954) and RPBE (390 eV, lengths × 1.0116). Lengths, charges and moments are r²SCAN's. A route is a chain of hops that carries Cl on without end, at least partly along the named direction, and its migration barrier is its highest point over that defect's lowest form. A guest and its vacancy or extra atom travel together, within about half the cell's width, so routes on which they part are left out. Each activation energy counts from the lowest state in its own cell, so where the boundary binds the mover it can have a higher one than the crystal and still carry more. An activation energy adds the cost of forming that defect from the lowest state of Cl in the same cell, with the host's atoms taken from or given to the perfect crystal.", "known_errors": "In random cases without a gap, a second search, twice as hard and on another potential, changed the easiest direction's value by 0.03 eV on average (2% of the mean value), and by over 0.1 eV in 4 of 32, and the other direction's by 0.02 eV on average (1% of the mean value), and by over 0.1 eV in 3 of 32. In tests, mostly of metals' grain boundaries, a new search in a cell of about twice the area changed the easiest direction's value by 0.15 eV on average (8% of the mean value), and by over 0.1 eV in 7 of 12, and the other direction's by 0.13 eV on average (6% of the mean value), and by over 0.1 eV in 3 of 11. One ordered boundary or interface at 0 K isn't a real one, which is more disordered and has many routes.", "lab_check": "This sort missed its lab check, of activation energies in metals. Differences between guests in one metal were off by 0.41 eV, or 148% of their measured size. Differences between metals' self-diffusion were off by 0.50 eV, or 54% of their measured size. Most guests' measurements are of the triple product, which includes segregation, and were compared with the route's top over the guest in the perfect crystal. The median of three of our higher-energy boundaries stood for a polycrystal. Each was taken in its easiest direction, though a real polycrystal needs the harder ones too.", "clean_boundary": {"method": "r²SCAN", "crystal": "hcp", "disorientation_deg": 35.21, "energy_J_m2": 0.995, "excess_volume_A": 0.05, "work_of_separation_J_m2": 6.13, "roomiest_hole_radius_A": 1.89, "roomiest_hole_radius_in_the_bulk_A": 1.89, "repeat_in_coincidence_cells": 1, "found_by": "A search of 2,897 trials on interatomic potentials, ranked by the learned PET-MAD, varied the grains' slide, the boundary's number of atoms and its repeat, at the crystal's composition. r²SCAN relaxed the lowest candidates, and this is the lowest of those that ended soundly, or the simplest that ties with it."}, "in_the_perfect_crystal": [{"defect": "Cl on a site", "searched": {"PET-MAD": {"starts": 5, "forms": 1}, "r²SCAN": {"forms": 1}}, "forms": [{"form": "A", "Cl": {"neighbours_A": {"Ru": [2.31, 2.31, 2.31]}, "next_atom_beyond_those_A": 2.82, "Voronoi_volume_A3": 14.2, "from_the_nearest_Ru_site_A": 0.53, "Bader_charge_e": -0.48}, "over_the_lowest_form_eV": {"r²SCAN": 0.0}}], "lowest_form_over_the_lowest_state_of_Cl_here_eV": {"r²SCAN": 0.0, "PBEsol": 0.0, "RPBE": 0.0}}, {"defect": "Cl in place of Ru, with one Ru vacancy", "searched": {"PET-MAD": {"starts": 40, "forms": 15, "paths": 61}, "r²SCAN": {"forms": 2, "paths": 2, "further_tops_looked_at": 4}}, "forms": [{"form": "A", "Cl": {"neighbours_A": {"Ru": [2.37, 2.37, 2.37, 2.37]}, "next_atom_beyond_those_A": 3.05, "Voronoi_volume_A3": 17.1, "from_the_nearest_Ru_site_A": 1.31, "Bader_charge_e": -0.52}, "emptiest_Ru_site_before_it_was_emptied": {"neighbours_A": {"Ru": [2.64, 2.64, 2.64, 2.64, 2.64, 2.64, 2.7, 2.7, 2.7, 2.7, 2.7, 2.7]}, "next_atom_beyond_those_A": 3.78, "Voronoi_volume_A3": 13.5}, "nearest_atom_to_that_site_now_A": 1.33, "Cl_to_that_A": 1.33, "over_the_lowest_form_eV": {"r²SCAN": 0.0}}, {"form": "B", "Cl": {"neighbours_A": {"Ru": [2.34, 2.34, 2.34, 2.51, 2.96, 2.96, 2.97, 2.97]}, "next_atom_beyond_those_A": 3.54, "Voronoi_volume_A3": 16.9, "from_the_nearest_Ru_site_A": 1.35, "Bader_charge_e": -0.53}, "emptiest_Ru_site_before_it_was_emptied": {"neighbours_A": {"Ru": [2.64, 2.64, 2.64, 2.64, 2.64, 2.64, 2.7, 2.7, 2.7, 2.7, 2.7, 2.7]}, "next_atom_beyond_those_A": 3.78, "Voronoi_volume_A3": 13.5}, "nearest_atom_to_that_site_now_A": 1.35, "Cl_to_that_A": 1.35, "over_the_lowest_form_eV": {"r²SCAN": 0.09}}], "lowest_form_over_the_lowest_state_of_Cl_here_eV": {"r²SCAN": 1.2, "PBEsol": 1.57, "RPBE": 1.21}, "main_hops": [{"hop": 1, "between_forms": ["B", "B"], "atoms_that_move_A": [["Ru", 2.81], ["Cl", 1.24]], "Cl_at_the_top": {"neighbours_A": {"Ru": [2.3, 2.39, 2.39, 2.4, 2.4, 2.79, 2.81, 2.9, 2.9, 2.9, 2.9]}, "next_atom_beyond_those_A": 3.6, "Voronoi_volume_A3": 12.8, "Bader_charge_e": -0.57}, "top_over_its_two_ends_eV": {"r²SCAN": [2.84, 2.84]}, "top_over_the_lowest_form_eV": {"r²SCAN": 2.93}}, {"hop": 2, "between_forms": ["A", "B"], "atoms_that_move_A": [["Ru", 2.73], ["Cl", 1.34]], "Cl_at_the_top": {"neighbours_A": {"Ru": [2.33, 2.4, 2.42, 2.44, 2.46]}, "next_atom_beyond_those_A": 2.76, "Voronoi_volume_A3": 13.5, "Bader_charge_e": -0.55}, "top_over_its_two_ends_eV": {"r²SCAN": [2.97, 2.88]}, "top_over_the_lowest_form_eV": {"r²SCAN": 2.97}}], "lowest_route_in_any_direction": {"hops_in_a_repeat": 3, "repeat_A": 2.7, "highest_hop": 2, "migration_barrier_eV": {"r²SCAN": 2.97, "PBEsol": 2.86, "RPBE": 2.73}}}, {"defect": "Cl as an interstitial, or on a site beside an interstitial Ru atom", "searched": {"PET-MAD": {"starts": 57, "forms": 6, "paths": 45}, "r²SCAN": {"forms": 2, "paths": 1}}, "forms": [{"form": "A", "Cl": {"neighbours_A": {"Ru": [2.11, 2.11, 2.11, 2.18, 2.18, 2.18]}, "next_atom_beyond_those_A": 3.3, "Voronoi_volume_A3": 9.9, "from_the_nearest_Ru_site_A": 1.81, "Bader_charge_e": -0.65}, "over_the_lowest_form_eV": {"r²SCAN": 0.0}}, {"form": "B", "Cl": {"neighbours_A": {"Ru": [2.04, 2.06, 2.06, 2.06]}, "next_atom_beyond_those_A": 2.77, "Voronoi_volume_A3": 11.5, "from_the_nearest_Ru_site_A": 1.51, "Bader_charge_e": -0.51}, "over_the_lowest_form_eV": {"r²SCAN": 0.1}}], "lowest_form_over_the_lowest_state_of_Cl_here_eV": {"r²SCAN": 3.12, "PBEsol": 3.12, "RPBE": 3.0}, "main_hops": [{"hop": 1, "between_forms": ["A", "B"], "atoms_that_move_A": [["Cl", 1.67]], "Cl_at_the_top": {"neighbours_A": {"Ru": [2.03, 2.03, 2.03]}, "next_atom_beyond_those_A": 2.45, "Voronoi_volume_A3": 10.7, "Bader_charge_e": -0.61}, "top_over_its_two_ends_eV": {"r²SCAN": [0.89, 0.79]}, "top_over_the_lowest_form_eV": {"r²SCAN": 0.89}}], "lowest_route_in_any_direction": {"hops_in_a_repeat": 2, "repeat_A": 2.7, "highest_hop": 1, "migration_barrier_eV": {"r²SCAN": 0.89, "PBEsol": 0.96, "RPBE": 0.82}}}], "at_the_boundary": [{"defect": "Cl on a site", "searched": {"PET-MAD": {"starts": 23, "forms": 9}, "r²SCAN": {"forms": 4}}, "forms": [{"form": "A", "Cl": {"height_A": 0.89, "neighbours_A": {"Ru": [2.32, 2.36, 2.46, 2.52, 2.58, 2.81, 2.82, 2.85, 2.9]}, "next_atom_beyond_those_A": 3.17, "Voronoi_volume_A3": 14.0, "from_the_nearest_Ru_site_A": 0.46, "Bader_charge_e": -0.51}, "over_the_lowest_form_eV": {"r²SCAN": 0.0}}, {"form": "B", "Cl": {"height_A": 1.64, "neighbours_A": {"Ru": [2.37, 2.43, 2.46, 2.47, 2.61, 2.68, 2.77, 2.84, 2.99]}, "next_atom_beyond_those_A": 3.09, "Voronoi_volume_A3": 14.0, "from_the_nearest_Ru_site_A": 0.35, "Bader_charge_e": -0.52}, "over_the_lowest_form_eV": {"r²SCAN": 0.09}}], "lowest_form_over_the_lowest_state_of_Cl_here_eV": {"r²SCAN": 0.0, "PBEsol": 0.0, "RPBE": 0.0}}, {"defect": "Cl in place of Ru, with one Ru vacancy", "searched": {"PET-MAD": {"starts": 267, "forms": 218, "paths": 1355}, "r²SCAN": {"forms": 21, "paths": 22, "further_tops_looked_at": 31}}, "forms": [{"form": "A", "Cl": {"height_A": 0.97, "neighbours_A": {"Ru": [2.37, 2.37, 2.41, 2.55]}, "next_atom_beyond_those_A": 2.91, "Voronoi_volume_A3": 17.2, "from_the_nearest_Ru_site_A": 1.15, "Bader_charge_e": -0.52}, "emptiest_Ru_site_before_it_was_emptied": {"height_A": 0.72, "neighbours_A": {"Ru": [2.52, 2.57, 2.61, 2.64, 2.65, 2.65, 2.66, 2.67, 2.7, 2.72, 2.99, 3.11]}, "next_atom_beyond_those_A": 3.41, "Voronoi_volume_A3": 13.7}, "nearest_atom_to_that_site_now_A": 1.43, "Cl_to_that_A": 1.43, "over_the_lowest_form_eV": {"r²SCAN": 0.0}}, {"form": "B", "Cl": {"height_A": 0.36, "neighbours_A": {"Ru": [2.33, 2.37, 2.39, 2.53]}, "next_atom_beyond_those_A": 3.0, "Voronoi_volume_A3": 17.0, "from_the_nearest_Ru_site_A": 1.2, "Bader_charge_e": -0.52}, "emptiest_Ru_site_before_it_was_emptied": {"height_A": 0.0, "neighbours_A": {"Ru": [2.58, 2.58, 2.61, 2.61, 2.65, 2.65, 2.71, 2.71, 2.78, 2.78, 2.85, 2.85]}, "next_atom_beyond_those_A": 3.63, "Voronoi_volume_A3": 13.7}, "nearest_atom_to_that_site_now_A": 1.42, "Cl_to_that_A": 1.42, "over_the_lowest_form_eV": {"r²SCAN": 0.03}}, {"form": "C", "Cl": {"height_A": 0.69, "neighbours_A": {"Ru": [2.34, 2.44, 2.49, 2.67]}, "next_atom_beyond_those_A": 2.95, "Voronoi_volume_A3": 17.5, "from_the_nearest_Ru_site_A": 1.23, "Bader_charge_e": -0.51}, "emptiest_Ru_site_before_it_was_emptied": {"height_A": 0.0, "neighbours_A": {"Ru": [2.58, 2.58, 2.61, 2.61, 2.65, 2.65, 2.71, 2.71, 2.78, 2.78, 2.85, 2.85]}, "next_atom_beyond_those_A": 3.63, "Voronoi_volume_A3": 13.7}, "nearest_atom_to_that_site_now_A": 1.35, "Cl_to_that_A": 1.35, "over_the_lowest_form_eV": {"r²SCAN": 0.33}}, {"form": "D", "Cl": {"height_A": 0.48, "neighbours_A": {"Ru": [2.36, 2.39, 2.4, 2.41, 2.47]}, "next_atom_beyond_those_A": 2.92, "Voronoi_volume_A3": 15.9, "from_the_nearest_Ru_site_A": 0.87, "Bader_charge_e": -0.56}, "emptiest_Ru_site_before_it_was_emptied": {"height_A": 1.34, "neighbours_A": {"Ru": [2.57, 2.58, 2.58, 2.63, 2.67, 2.67, 2.68, 2.69, 2.69, 2.7, 2.85, 3.11]}, "next_atom_beyond_those_A": 3.41, "Voronoi_volume_A3": 13.7}, "nearest_atom_to_that_site_now_A": 1.99, "Cl_to_that_A": 1.99, "over_the_lowest_form_eV": {"r²SCAN": 0.54}}, {"form": "E", "Cl": {"height_A": 0.81, "neighbours_A": {"Ru": [2.3, 2.33, 2.34, 2.37]}, "next_atom_beyond_those_A": 2.82, "Voronoi_volume_A3": 15.9, "from_the_nearest_Ru_site_A": 0.85, "Bader_charge_e": -0.53}, "emptiest_Ru_site_before_it_was_emptied": {"height_A": 0.72, "neighbours_A": {"Ru": [2.52, 2.57, 2.61, 2.64, 2.65, 2.65, 2.66, 2.67, 2.7, 2.72, 2.99, 3.11]}, "next_atom_beyond_those_A": 3.41, "Voronoi_volume_A3": 13.7}, "nearest_atom_to_that_site_now_A": 2.27, "Cl_to_that_A": 2.27, "over_the_lowest_form_eV": {"r²SCAN": 0.85}}, {"form": "F", "Cl": {"height_A": 1.34, "neighbours_A": {"Ru": [2.34, 2.34, 2.38, 2.44]}, "next_atom_beyond_those_A": 2.78, "Voronoi_volume_A3": 14.2, "from_the_nearest_Ru_site_A": 0.58, "Bader_charge_e": -0.52}, "emptiest_Ru_site_before_it_was_emptied": {"height_A": 0.0, "neighbours_A": {"Ru": [2.58, 2.58, 2.61, 2.61, 2.65, 2.65, 2.71, 2.71, 2.78, 2.78, 2.85, 2.85]}, "next_atom_beyond_those_A": 3.63, "Voronoi_volume_A3": 13.7}, "nearest_atom_to_that_site_now_A": 2.32, "Cl_to_that_A": 4.91, "over_the_lowest_form_eV": {"r²SCAN": 1.32}}], "lowest_form_over_the_lowest_state_of_Cl_here_eV": {"r²SCAN": 0.65, "PBEsol": 0.99, "RPBE": 0.65}, "main_hops": [{"hop": 1, "between_forms": ["one that isn't listed", "one that isn't listed"], "atoms_that_move_A": [["Ru", 2.4], ["Cl", 0.82]], "Cl_at_the_top": {"height_A": 0.87, "neighbours_A": {"Ru": [2.34, 2.41, 2.49, 2.49, 2.59, 2.7, 2.75, 2.91]}, "next_atom_beyond_those_A": 3.0, "Voronoi_volume_A3": 14.0, "Bader_charge_e": -0.53}, "top_over_the_lowest_form_eV": {"r²SCAN": 2.22}}, {"hop": 2, "between_forms": ["A", "one that isn't listed"], "atoms_that_move_A": [["Ru", 2.67], ["Cl", 1.21]], "Cl_at_the_top": {"height_A": 0.98, "neighbours_A": {"Ru": [2.27, 2.32, 2.4]}, "next_atom_beyond_those_A": 2.66, "Voronoi_volume_A3": 14.1, "Bader_charge_e": -0.54, "moment_muB": 0.0}, "top_over_the_lowest_form_eV": {"r²SCAN": 2.24}}, {"hop": 3, "between_forms": ["one that isn't listed", "one that isn't listed"], "atoms_that_move_A": [["Ru", 2.67], ["Cl", 1.44]], "Cl_at_the_top": {"height_A": 0.96, "neighbours_A": {"Ru": [2.31, 2.32, 2.33, 2.38, 2.44]}, "next_atom_beyond_those_A": 2.82, "Voronoi_volume_A3": 13.1, "Bader_charge_e": -0.54}, "top_over_the_lowest_form_eV": {"r²SCAN": 2.26}}, {"hop": 4, "between_forms": ["E", "F"], "atoms_that_move_A": [["Ru", 2.41], ["Cl", 1.28]], "Cl_at_the_top": {"height_A": 1.11, "neighbours_A": {"Ru": [2.34, 2.34, 2.34, 2.48]}, "next_atom_beyond_those_A": 2.74, "Voronoi_volume_A3": 14.6, "Bader_charge_e": -0.52}, "top_over_its_two_ends_eV": {"r²SCAN": [1.42, 0.94]}, "top_over_the_lowest_form_eV": {"r²SCAN": 2.27}}, {"hop": 5, "between_forms": ["one that isn't listed", "one that isn't listed"], "atoms_that_move_A": [["Ru", 2.16], ["Cl", 0.94]], "Cl_at_the_top": {"height_A": 0.78, "neighbours_A": {"Ru": [2.3, 2.33, 2.35, 2.4]}, "next_atom_beyond_those_A": 2.81, "Voronoi_volume_A3": 14.0, "Bader_charge_e": -0.52}, "top_over_the_lowest_form_eV": {"r²SCAN": 2.31}}, {"hop": 6, "between_forms": ["D", "C"], "atoms_that_move_A": [["Ru", 2.72], ["Cl", 1.24]], "Cl_at_the_top": {"height_A": 0.05, "neighbours_A": {"Ru": [2.29, 2.33, 2.36, 2.43, 2.6, 2.74]}, "next_atom_beyond_those_A": 2.98, "Voronoi_volume_A3": 14.0, "Bader_charge_e": -0.54, "moment_muB": 0.0}, "top_over_its_two_ends_eV": {"r²SCAN": [1.87, 2.08]}, "top_over_the_lowest_form_eV": {"r²SCAN": 2.41}}], "lowest_route_along_[1-100]": {"hops_in_a_repeat": 17, "repeat_A": {"[1-100]": 4.68, "[11-2-6]": 0.0}, "highest_hop": 4, "migration_barrier_eV": {"r²SCAN": 2.27, "PBEsol": 2.22, "RPBE": 2.1}}, "lowest_route_along_[11-2-6]": {"hops_in_a_repeat": 9, "repeat_A": {"[1-100]": 2.34, "[11-2-6]": 4.47}, "highest_hop": 6, "migration_barrier_eV": {"r²SCAN": 2.41, "PBEsol": 2.32, "RPBE": 2.24}}}, {"defect": "Cl as an interstitial, or on a site beside an interstitial Ru atom", "searched": {"PET-MAD": {"starts": 161, "forms": 60, "paths": 766}, "r²SCAN": {"forms": 10, "paths": 13, "further_tops_looked_at": 28}}, "forms": [{"form": "A", "Cl": {"height_A": 1.51, "neighbours_A": {"Ru": [2.1, 2.11, 2.11, 2.14]}, "next_atom_beyond_those_A": 2.79, "Voronoi_volume_A3": 11.9, "from_the_nearest_Ru_site_A": 1.43, "Bader_charge_e": -0.54}, "over_the_lowest_form_eV": {"r²SCAN": 0.0}}, {"form": "B", "Cl": {"height_A": 0.51, "neighbours_A": {"Ru": [2.09, 2.1, 2.11, 2.18, 2.4]}, "next_atom_beyond_those_A": 2.74, "Voronoi_volume_A3": 11.1, "from_the_nearest_Ru_site_A": 1.55, "Bader_charge_e": -0.61}, "over_the_lowest_form_eV": {"r²SCAN": 0.04}}, {"form": "C", "Cl": {"height_A": 0.9, "neighbours_A": {"Ru": [2.1, 2.11, 2.11, 2.14]}, "next_atom_beyond_those_A": 2.73, "Voronoi_volume_A3": 11.9, "from_the_nearest_Ru_site_A": 1.29, "Bader_charge_e": -0.54}, "host_atoms_well_off_their_sites": 1, "over_the_lowest_form_eV": {"r²SCAN": 0.28}}, {"form": "D", "Cl": {"height_A": 1.28, "neighbours_A": {"Ru": [2.09, 2.09, 2.11, 2.12]}, "next_atom_beyond_those_A": 2.68, "Voronoi_volume_A3": 11.6, "from_the_nearest_Ru_site_A": 1.6, "Bader_charge_e": -0.54}, "over_the_lowest_form_eV": {"r²SCAN": 0.31}}, {"form": "E", "Cl": {"height_A": 1.34, "neighbours_A": {"Ru": [2.08, 2.13, 2.16, 2.18, 2.27, 2.56]}, "next_atom_beyond_those_A": 2.93, "Voronoi_volume_A3": 11.1, "from_the_nearest_Ru_site_A": 1.32, "Bader_charge_e": -0.62}, "host_atoms_well_off_their_sites": 1, "over_the_lowest_form_eV": {"r²SCAN": 0.54}}], "lowest_form_over_the_lowest_state_of_Cl_here_eV": {"r²SCAN": 2.72, "PBEsol": 2.83, "RPBE": 2.57}, "main_hops": [{"hop": 1, "between_forms": ["E", "D"], "atoms_that_move_A": [["Cl", 2.06]], "Cl_at_the_top": {"height_A": 1.71, "neighbours_A": {"Ru": [2.14, 2.15, 2.16, 2.16, 2.22, 2.3]}, "next_atom_beyond_those_A": 3.09, "Voronoi_volume_A3": 10.6, "Bader_charge_e": -0.64}, "top_over_its_two_ends_eV": {"r²SCAN": [0.4, 0.63]}, "top_over_the_lowest_form_eV": {"r²SCAN": 0.94}}, {"hop": 2, "between_forms": ["A", "one that isn't listed"], "atoms_that_move_A": [["Cl", 2.63]], "Cl_at_the_top": {"height_A": 1.49, "neighbours_A": {"Ru": [2.07, 2.07, 2.08]}, "next_atom_beyond_those_A": 2.38, "Voronoi_volume_A3": 10.9, "Bader_charge_e": -0.62}, "top_over_the_lowest_form_eV": {"r²SCAN": 0.94}}, {"hop": 3, "between_forms": ["C", "D"], "atoms_that_move_A": [["Cl", 1.37]], "Cl_at_the_top": {"height_A": 0.96, "neighbours_A": {"Ru": [2.05, 2.09, 2.11, 2.21, 2.36]}, "next_atom_beyond_those_A": 2.67, "Voronoi_volume_A3": 11.2, "Bader_charge_e": -0.59}, "top_over_its_two_ends_eV": {"r²SCAN": [0.7, 0.67]}, "top_over_the_lowest_form_eV": {"r²SCAN": 0.98}}], "lowest_route_along_[1-100]": {"hops_in_a_repeat": 4, "repeat_A": {"[1-100]": 4.68, "[11-2-6]": 0.0}, "highest_hop": 1, "migration_barrier_eV": {"r²SCAN": 0.94, "PBEsol": 0.87, "RPBE": 0.89}}, "lowest_route_along_[11-2-6]": {"hops_in_a_repeat": 6, "repeat_A": {"[1-100]": 2.34, "[11-2-6]": 4.47}, "highest_hop": 3, "migration_barrier_eV": {"r²SCAN": 0.98, "PBEsol": 0.95, "RPBE": 0.92}}}], "result": {"in the perfect crystal": {"carried_in_r²SCAN_by": "Cl as an interstitial, or on a site beside an interstitial Ru atom", "activation_energy_eV": {"r²SCAN": 4.01, "PBEsol": 4.08, "RPBE": 3.82}}, "along [1-100]": {"carried_in_r²SCAN_by": "Cl in place of Ru, with one Ru vacancy", "activation_energy_eV": {"r²SCAN": 2.91, "PBEsol": 3.2, "RPBE": 2.75}}, "along [11-2-6]": {"carried_in_r²SCAN_by": "Cl in place of Ru, with one Ru vacancy", "activation_energy_eV": {"r²SCAN": 3.06, "PBEsol": 3.31, "RPBE": 2.89}}, "segregation_energy_eV_negative_if_bound": {"r²SCAN": -1.13, "PBEsol": -1.13, "RPBE": -1.0}, "easiest_top_over_the_lowest_state_in_the_perfect_crystal_eV": {"r²SCAN": 1.79, "PBEsol": 2.07, "RPBE": 1.74}, "easiest_direction_less_the_perfect_crystal_eV": {"r²SCAN": -1.09, "PBEsol": -0.87, "RPBE": -1.07}, "agreement": "The methods agree on the sign. In r²SCAN, PBEsol and RPBE the activation energy is lower along the boundary. They span 0.22 eV, or 20% of the largest.", "with_the_segregation_energy_counted": {"about": "That difference plus the segregation energy is the change in the activation energy of the flux of Cl, while it's dilute and in equilibrium with the perfect crystal. A strongly bound one soon fills its sites, and then gains less.", "easiest_direction_less_the_perfect_crystal_eV": {"r²SCAN": -2.22, "PBEsol": -2.01, "RPBE": -2.08}, "agreement": "The methods agree on the sign. In r²SCAN, PBEsol and RPBE that flux has a lower activation energy along the boundary. They span 0.21 eV, or 9% of the largest."}, "log10_rates": {"about": "The common logarithm of (kT/h) exp(−E/kT), per second, with that activation energy as E. The prefactor is assumed, and entropies and correlation are left out, so it may be off by a few powers of ten.", "at_100_C": {"easiest direction": {"r²SCAN": -26.4, "PBEsol": -30.3, "RPBE": -24.3, "spread": 6.0}, "perfect crystal": {"r²SCAN": -41.3, "PBEsol": -42.2, "RPBE": -38.7, "spread": 3.5}}, "at_400_C": {"easiest direction": {"r²SCAN": -8.6, "PBEsol": -10.8, "RPBE": -7.4, "spread": 3.4}, "perfect crystal": {"r²SCAN": -16.9, "PBEsol": -17.4, "RPBE": -15.5, "spread": 1.9}}}}, "structures": {"of": "Cl in place of Ru, with one Ru vacancy, at the boundary, relaxed in r²SCAN", "cell_A": [[9.3673, 0.0, 0.0], [-4.6836, 8.9433, 0.0], [0.0, 0.0, 25.8807]], "boundary_at_z_A": 12.94, "symbols": "Ru Ru Ru Ru Ru Ru Ru Ru Ru Ru Ru Ru Ru Ru Ru Ru Ru Ru Ru Ru Ru Ru Ru Ru Ru Ru Ru Ru Ru Ru Ru Ru Ru Ru Ru Ru Ru Ru Ru Ru Ru Ru Ru Ru Ru Ru Ru Ru Ru Ru Ru Ru Ru Ru Ru Ru Ru Ru Ru Ru Ru Ru Ru Ru Ru Ru Ru Ru Ru Ru Ru Ru Ru Ru Ru Ru Ru Ru Ru Ru Ru Ru Ru Ru Ru Ru Ru Ru Ru Ru Ru Ru Ru Ru Ru Ru Ru Ru Ru Ru Ru Ru Ru Ru Ru Ru Ru Ru Ru Ru Ru Ru Ru Ru Ru Ru Ru Ru Ru Ru Ru Ru Ru Ru Ru Ru Ru Ru Ru Ru Ru Ru Ru Ru Ru Ru Ru Ru Ru Ru Ru Ru Ru Ru Ru Ru Ru Ru Ru Ru Ru Ru Ru Ru Ru Ru Ru Ru Cl", "lowest_form_A": [[2.34, 2.52, 0.0], [1.03, 0.38, 0.72], [0.16, 2.82, 1.34], [3.35, 0.81, 1.94], [1.33, 0.81, 23.94], [-0.16, 2.82, 24.54], [3.65, 0.38, 25.16], [0.0, 6.99, 0.0], [-1.31, 4.85, 0.72], [-2.18, 7.29, 1.34], [1.01, 5.28, 1.94], [-1.01, 5.28, 23.94], [-2.5, 7.29, 24.54], [1.31, 4.85, 25.16], [7.02, 2.52, 0.0], [5.72, 0.38, 0.72], [4.84, 2.82, 1.34], [8.03, 0.81, 1.94], [6.02, 0.81, 23.94], [4.53, 2.82, 24.54], [8.33, 0.38, 25.16], [4.68, 6.99, 0.0], [3.38, 4.85, 0.72], [2.5, 7.29, 1.34], [5.69, 5.28, 1.94], [3.68, 5.28, 23.94], [2.18, 7.29, 24.54], [5.99, 4.85, 25.16], [2.5, 3.23, 2.61], [0.97, 1.21, 3.25], [0.18, 3.66, 3.89], [3.3, 1.63, 4.55], [2.52, 4.08, 5.19], [0.96, 2.05, 5.84], [2.52, 0.01, 6.48], [3.3, 2.44, 7.11], [0.18, 0.42, 7.76], [0.96, 2.86, 8.41], [2.52, 0.83, 9.07], [-1.39, 3.27, 9.67], [0.14, 1.27, 10.34], [0.95, 3.7, 11.03], [2.48, 1.68, 11.62], [-0.06, 1.99, 12.93], [1.41, 4.01, 13.72], [2.19, 1.59, 14.29], [-0.98, 3.64, 14.91], [-0.15, 1.21, 15.54], [1.4, 3.23, 16.2], [2.17, 0.79, 16.83], [-0.95, 2.84, 17.46], [-0.18, 0.39, 18.12], [1.38, 2.42, 18.77], [2.16, -0.02, 19.41], [-0.96, 2.02, 20.05], [2.16, 4.05, 20.69], [1.38, 1.61, 21.34], [-0.18, 3.64, 21.99], [3.71, 1.2, 22.63], [2.19, 3.22, 23.27], [0.16, 7.7, 2.61], [-1.37, 5.67, 3.25], [-2.16, 8.13, 3.89], [0.96, 6.1, 4.54], [0.18, 8.54, 5.19], [-1.38, 6.52, 5.84], [0.18, 4.49, 6.5], [0.97, 6.93, 7.1], [-2.17, 4.91, 7.76], [-1.37, 7.33, 8.43], [0.18, 5.3, 9.02], [-3.71, 7.78, 9.69], [-2.2, 5.73, 10.34], [-1.34, 8.18, 11.0], [-3.66, 8.63, 12.23], [-2.51, 6.48, 13.05], [-1.0, 8.52, 13.63], [-0.13, 6.06, 14.22], [-3.35, 8.1, 14.9], [-2.51, 5.67, 15.53], [-0.97, 7.71, 16.17], [-0.18, 5.28, 16.81], [-3.3, 7.29, 17.47], [-2.52, 4.86, 18.13], [-0.96, 6.89, 18.76], [-0.18, 4.45, 19.4], [-3.31, 6.49, 20.05], [-0.18, 8.52, 20.69], [-0.96, 6.08, 21.34], [-2.53, 8.12, 21.99], [1.37, 5.67, 22.63], [-0.16, 7.69, 23.27], [7.18, 3.23, 2.61], [5.65, 1.21, 3.25], [4.87, 3.66, 3.89], [7.99, 1.63, 4.54], [7.21, 4.07, 5.19], [5.64, 2.04, 5.83], [7.2, 0.02, 6.48], [7.98, 2.46, 7.14], [4.86, 0.41, 7.76], [5.63, 2.86, 8.41], [7.19, 0.84, 9.06], [3.29, 3.3, 9.71], [4.83, 1.24, 10.33], [5.62, 3.66, 10.97], [7.14, 1.73, 11.68], [3.37, 4.13, 12.2], [4.68, 1.96, 12.92], [6.06, 4.04, 13.58], [6.89, 1.64, 14.29], [3.73, 3.64, 14.86], [4.53, 1.2, 15.53], [6.07, 3.24, 16.18], [6.85, 0.79, 16.82], [3.73, 2.83, 17.47], [4.51, 0.38, 18.12], [6.06, 2.42, 18.76], [6.85, -0.02, 19.4], [3.72, 2.02, 20.04], [6.84, 4.05, 20.69], [6.06, 1.61, 21.34], [4.5, 3.64, 21.99], [8.4, 1.19, 22.63], [6.87, 3.22, 23.27], [4.84, 7.7, 2.61], [3.31, 5.68, 3.25], [2.52, 8.13, 3.89], [5.65, 6.1, 4.54], [4.86, 8.55, 5.19], [3.31, 6.52, 5.84], [4.86, 4.49, 6.46], [5.64, 6.93, 7.11], [2.52, 4.89, 7.75], [3.3, 7.34, 8.4], [4.86, 5.32, 9.07], [0.96, 7.76, 9.72], [2.51, 5.74, 10.31], [3.33, 8.15, 11.0], [4.85, 6.15, 11.58], [1.06, 8.6, 12.19], [2.28, 6.43, 12.91], [3.65, 8.54, 13.65], [4.5, 6.08, 14.22], [1.33, 8.1, 14.88], [2.18, 5.68, 15.55], [3.72, 7.71, 16.17], [4.51, 5.26, 16.82], [1.38, 7.3, 17.47], [2.16, 4.86, 18.12], [3.72, 6.89, 18.77], [4.51, 4.46, 19.4], [1.38, 6.49, 20.04], [4.5, 8.52, 20.69], [3.72, 6.08, 21.34], [2.16, 8.12, 21.99], [6.06, 5.66, 22.63], [4.53, 7.69, 23.27], [-0.54, 5.28, 11.97]], "top_of_the_easiest_route_A": [[2.34, 2.52, 0.0], [1.03, 0.38, 0.72], [0.16, 2.82, 1.34], [3.35, 0.81, 1.94], [1.33, 0.81, 23.94], [-0.16, 2.82, 24.54], [3.65, 0.38, 25.16], [0.0, 6.99, 0.0], [-1.31, 4.85, 0.72], [-2.18, 7.29, 1.34], [1.01, 5.28, 1.94], [-1.01, 5.28, 23.94], [-2.5, 7.29, 24.54], [1.31, 4.85, 25.16], [7.02, 2.52, 0.0], [5.72, 0.38, 0.72], [4.84, 2.82, 1.34], [8.03, 0.81, 1.94], [6.02, 0.81, 23.94], [4.53, 2.82, 24.54], [8.33, 0.38, 25.16], [4.68, 6.99, 0.0], [3.38, 4.85, 0.72], [2.5, 7.29, 1.34], [5.69, 5.28, 1.94], [3.68, 5.28, 23.94], [2.18, 7.29, 24.54], [5.99, 4.85, 25.16], [2.51, 3.24, 2.61], [0.98, 1.21, 3.25], [0.2, 3.67, 3.89], [3.32, 1.64, 4.54], [2.55, 4.09, 5.19], [0.99, 2.07, 5.84], [2.55, 0.04, 6.49], [3.35, 2.49, 7.1], [0.2, 0.46, 7.76], [1.0, 2.89, 8.42], [2.54, 0.87, 8.97], [-1.32, 3.34, 9.72], [0.13, 1.28, 10.31], [1.04, 3.71, 10.99], [-1.29, 4.24, 12.31], [-0.21, 1.99, 13.04], [1.33, 3.96, 13.58], [2.17, 1.49, 14.25], [-1.03, 3.59, 14.93], [-0.21, 1.18, 15.56], [1.34, 3.19, 16.17], [2.12, 0.75, 16.8], [-1.0, 2.79, 17.49], [-0.22, 0.36, 18.14], [1.35, 2.39, 18.76], [2.13, -0.04, 19.4], [-0.99, 2.0, 20.05], [2.14, 4.03, 20.69], [1.36, 1.6, 21.34], [-0.2, 3.64, 21.99], [3.7, 1.19, 22.63], [2.18, 3.22, 23.27], [0.16, 7.71, 2.61], [-1.36, 5.69, 3.25], [-2.14, 8.14, 3.88], [0.98, 6.12, 4.54], [0.2, 8.56, 5.19], [-1.35, 6.53, 5.83], [0.21, 4.5, 6.47], [1.0, 6.94, 7.12], [-2.11, 4.92, 7.78], [-1.34, 7.36, 8.4], [0.25, 5.32, 9.08], [-3.69, 7.79, 9.72], [-2.13, 5.78, 10.31], [-1.29, 8.22, 10.9], [0.2, 6.17, 11.55], [-3.7, 8.7, 12.25], [-1.63, 7.4, 13.28], [-0.12, 5.89, 14.29], [-3.43, 8.08, 14.92], [-2.56, 5.66, 15.53], [-1.01, 7.66, 16.12], [-0.22, 5.23, 16.84], [-3.35, 7.28, 17.48], [-2.56, 4.85, 18.1], [-1.0, 6.87, 18.74], [-0.21, 4.43, 19.41], [-3.33, 6.47, 20.04], [-0.21, 8.51, 20.68], [-0.98, 6.07, 21.34], [-2.54, 8.1, 21.99], [1.36, 5.66, 22.63], [-0.16, 7.69, 23.27], [7.19, 3.24, 2.61], [5.66, 1.22, 3.25], [4.88, 3.67, 3.89], [8.01, 1.64, 4.54], [7.23, 4.09, 5.19], [5.68, 2.06, 5.83], [7.23, 0.04, 6.46], [8.02, 2.48, 7.11], [4.9, 0.45, 7.75], [5.69, 2.91, 8.39], [7.24, 0.86, 9.09], [3.36, 3.35, 9.71], [4.95, 1.29, 10.26], [5.7, 3.73, 10.97], [7.18, 1.7, 11.59], [3.57, 4.31, 12.35], [4.61, 2.01, 12.98], [5.93, 4.13, 13.56], [6.79, 1.56, 14.24], [3.64, 3.58, 14.89], [4.47, 1.18, 15.52], [6.01, 3.21, 16.17], [6.79, 0.78, 16.83], [3.69, 2.79, 17.48], [4.46, 0.36, 18.11], [6.03, 2.4, 18.76], [6.82, -0.04, 19.41], [3.69, 2.0, 20.04], [6.82, 4.04, 20.69], [6.04, 1.6, 21.34], [4.49, 3.64, 21.99], [8.39, 1.18, 22.63], [6.86, 3.22, 23.27], [4.85, 7.71, 2.61], [3.32, 5.69, 3.25], [2.54, 8.14, 3.89], [5.67, 6.12, 4.54], [4.89, 8.56, 5.19], [3.33, 6.54, 5.84], [4.89, 4.51, 6.48], [5.68, 6.95, 7.12], [2.57, 4.92, 7.77], [3.34, 7.36, 8.42], [4.9, 5.35, 9.07], [1.02, 7.79, 9.69], [2.58, 5.75, 10.39], [3.33, 8.15, 11.06], [5.09, 6.22, 11.71], [0.91, 8.6, 12.31], [2.17, 6.45, 13.05], [3.62, 8.52, 13.68], [4.42, 6.03, 14.29], [1.3, 8.07, 14.93], [2.15, 5.64, 15.54], [3.64, 7.69, 16.19], [4.47, 5.23, 16.82], [1.34, 7.27, 17.48], [2.13, 4.82, 18.12], [3.68, 6.87, 18.77], [4.47, 4.43, 19.41], [1.35, 6.47, 20.05], [4.48, 8.51, 20.69], [3.7, 6.07, 21.34], [2.14, 8.11, 21.99], [6.04, 5.66, 22.63], [4.52, 7.69, 23.27], [2.7, 1.31, 11.83]]}, "run_times": ["search for forms and paths on the learned potential PET-MAD, 30 runs (95 to 161 atoms): 2 to 2,781 s each on 8 vCPUs (AMD EPYC, Intel Xeon).", "search for forms and paths on the learned potential PET-MAD, 3 runs (159 to 161 atoms): 48 to 9,489 s each on 16 vCPUs (AMD EPYC).", "force constants on the learned potential PET-MAD, from which DFT's optimiser starts, 29 runs (159 to 161 atoms): 44 to 266 s each on 8 vCPUs (AMD EPYC, Intel Xeon).", "r²SCAN relaxations of forms, paths and saddles in the DFT code, 38 runs (159 to 161 atoms): 21 to 209 s each on one H100.", "r²SCAN single point, with a search for lower electronic states, in the DFT code, 23 runs (159 to 161 atoms): 56 to 94 s each on one H100.", "PBEsol stresses of the perfect crystal, for its lattice, in the DFT code (2 atoms): 13 s on 16 vCPUs (AMD EPYC).", "PBEsol single point, with a search for lower electronic states, in the DFT code, 12 runs (159 to 161 atoms): 27 to 43 s each on one H100.", "RPBE stresses of the perfect crystal, for its lattice, in the DFT code (2 atoms): 13 s on 16 vCPUs (AMD EPYC).", "RPBE single point, with a search for lower electronic states, in the DFT code, 12 runs (159 to 161 atoms): 29 to 50 s each on one H100.", "r²SCAN relaxations of forms, paths and saddles in the DFT code, 9 runs (95 to 97 atoms): 210 to 1,091 s each on 8 vCPUs (AMD EPYC 9755, Intel Xeon 6975P-C).", "r²SCAN single point, with a search for lower electronic states, in the DFT code, 9 runs (95 to 97 atoms): 676 to 1,368 s each on 8 vCPUs (AMD EPYC, AMD EPYC 9755, Intel Xeon).", "PBEsol single point, with a search for lower electronic states, in the DFT code, 7 runs (95 to 97 atoms): 264 to 459 s each on 8 vCPUs (AMD EPYC, AMD EPYC 9755).", "RPBE single point, with a search for lower electronic states, in the DFT code, 7 runs (95 to 97 atoms): 291 to 627 s each on 8 vCPUs (AMD EPYC, AMD EPYC 9755, Intel Xeon)."]}